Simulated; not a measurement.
{"series": "Local modes of Si_N–Ti_Si in β-Si₃N₄, by charge", "what_changes": "the charge", "about": "These values are gathered from the members' own records, and the series may have further members that aren't given here. A pair of members is compared in the methods that have both. The methods disagree on it if two put it in opposite orders, each by more than any stated margin, and it's otherwise too close to tell if one is within that margin. Signs are counted likewise. A percentage is null where the mean size is within the margin. Agreement between methods doesn't show that they're right.", "quantities": [{"quantity": "the harmonic wavenumber of the highest local vibrational mode of the defect's light atoms and their neighbours, in cm⁻¹"}]}